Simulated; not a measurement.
{"series": "Grain boundaries in HfN (rock salt): symmetric tilt about [11-2]", "what_changes": "the tilt angle, which is 0° on (1-10)", "about": "These values are gathered from the members' own records, and the series may have further members that aren't given here. A pair of members is compared in the methods that have both. The methods disagree on it if two put it in opposite orders, each by more than any stated margin, and it's otherwise too close to tell if one is within that margin. Signs are counted likewise. A percentage is null where the mean size is within the margin. Agreement between methods doesn't show that they're right.", "quantities": [{"quantity": "the boundary's energy, in J/m²", "methods_and_checks": [{"for": ["23.1°, Σ75 (7-51)[11-2] symmetric tilt boundary", "44.4°, Σ21 (4-21)[11-2] symmetric tilt boundary", "63.0°, Σ11 (113)[1-10] symmetric tilt boundary", "101.5°, Σ5 (210)[001] symmetric tilt boundary", "122.9°, Σ35 (513)[11-2] symmetric tilt boundary", "135.6°, Σ7 (321)[-111] symmetric tilt boundary", "143.8°, Σ83 (735)[11-2] symmetric tilt boundary"], "about": "DFT at 0 K in the DFT code, on the lowest form that a search with potentials found, but for any that was set aside. r²SCAN relaxed it, and PBEsol and RPBE are single points, scaled to their own bulk volumes. The boundary has the crystal's own composition. The parted faces keep the boundary's repeat, with no larger reconstruction, and may keep part of the boundary. A larger repeat or a further search may find a weaker cut. Our energies of conducting compounds' boundaries have no lab check, as we found no usable measurement."}, {"for": ["85.1°, Σ59 (7-13)[11-2] symmetric tilt boundary", "180°, Σ3 (111)[1-10] symmetric tilt boundary"], "about": "DFT at 0 K in the DFT code, on the lowest form that a search with potentials found, but for any that was set aside. r²SCAN relaxed it, and PBEsol and RPBE are single points, scaled to their own bulk volumes. The boundary has the crystal's own composition. The parted faces keep the boundary's repeat, or a small multiple of it, with no larger reconstruction, and may keep part of the boundary. A larger repeat or a further search may find a weaker cut. Our energies of conducting compounds' boundaries have no lab check, as we found no usable measurement."}], "members": [{"member": "23.1°, Σ75 (7-51)[11-2] symmetric tilt boundary", "r²SCAN": 1.876, "PBEsol": 2.224, "RPBE": 1.64}, {"member": "44.4°, Σ21 (4-21)[11-2] symmetric tilt boundary", "r²SCAN": 1.758, "PBEsol": 2.119, "RPBE": 1.538}, {"member": "63.0°, Σ11 (113)[1-10] symmetric tilt boundary", "r²SCAN": 1.54, "PBEsol": 2.12, "RPBE": 1.394}, {"member": "85.1°, Σ59 (7-13)[11-2] symmetric tilt boundary", "r²SCAN": 1.984, "PBEsol": 2.284, "RPBE": 1.72}, {"member": "101.5°, Σ5 (210)[001] symmetric tilt boundary", "r²SCAN": 1.779, "PBEsol": 1.952, "RPBE": 1.572}, {"member": "122.9°, Σ35 (513)[11-2] symmetric tilt boundary", "r²SCAN": 1.966, "PBEsol": 2.244, "RPBE": 1.712}, {"member": "135.6°, Σ7 (321)[-111] symmetric tilt boundary", "r²SCAN": 2.024, "PBEsol": 2.352, "RPBE": 1.767}, {"member": "143.8°, Σ83 (735)[11-2] symmetric tilt boundary", "r²SCAN": 1.989, "PBEsol": 2.419, "RPBE": 1.755}, {"member": "180°, Σ3 (111)[1-10] symmetric tilt boundary", "note": "On average its cut runs about 3 Å to one side of the boundary's plane, so one face may keep most or all of the boundary."}]}, {"quantity": "the work of separation, in J/m²", "methods_and_checks": [{"for": ["23.1°, Σ75 (7-51)[11-2] symmetric tilt boundary", "44.4°, Σ21 (4-21)[11-2] symmetric tilt boundary", "63.0°, Σ11 (113)[1-10] symmetric tilt boundary", "101.5°, Σ5 (210)[001] symmetric tilt boundary", "122.9°, Σ35 (513)[11-2] symmetric tilt boundary", "135.6°, Σ7 (321)[-111] symmetric tilt boundary", "143.8°, Σ83 (735)[11-2] symmetric tilt boundary"], "about": "DFT at 0 K in the DFT code, on the lowest form that a search with potentials found, but for any that was set aside. r²SCAN relaxed it, and PBEsol and RPBE are single points, scaled to their own bulk volumes. The boundary has the crystal's own composition. The parted faces keep the boundary's repeat, with no larger reconstruction, and may keep part of the boundary. A larger repeat or a further search may find a weaker cut. Our energies of conducting compounds' boundaries have no lab check, as we found no usable measurement."}, {"for": ["85.1°, Σ59 (7-13)[11-2] symmetric tilt boundary", "180°, Σ3 (111)[1-10] symmetric tilt boundary"], "about": "DFT at 0 K in the DFT code, on the lowest form that a search with potentials found, but for any that was set aside. r²SCAN relaxed it, and PBEsol and RPBE are single points, scaled to their own bulk volumes. The boundary has the crystal's own composition. The parted faces keep the boundary's repeat, or a small multiple of it, with no larger reconstruction, and may keep part of the boundary. A larger repeat or a further search may find a weaker cut. Our energies of conducting compounds' boundaries have no lab check, as we found no usable measurement."}], "members": [{"member": "23.1°, Σ75 (7-51)[11-2] symmetric tilt boundary", "r²SCAN": 3.14, "PBEsol": 3.28, "RPBE": 2.38}, {"member": "44.4°, Σ21 (4-21)[11-2] symmetric tilt boundary", "r²SCAN": 2.89, "PBEsol": 3.02, "RPBE": 2.24}, {"member": "63.0°, Σ11 (113)[1-10] symmetric tilt boundary", "r²SCAN": 3.0, "PBEsol": 2.92, "RPBE": 2.28}, {"member": "85.1°, Σ59 (7-13)[11-2] symmetric tilt boundary", "r²SCAN": 2.39, "PBEsol": 2.5, "RPBE": 1.76}, {"member": "101.5°, Σ5 (210)[001] symmetric tilt boundary", "r²SCAN": 2.78, "PBEsol": 2.94, "RPBE": 2.14}, {"member": "122.9°, Σ35 (513)[11-2] symmetric tilt boundary", "r²SCAN": 2.86, "PBEsol": 3.09, "RPBE": 2.25}, {"member": "135.6°, Σ7 (321)[-111] symmetric tilt boundary", "r²SCAN": 2.82, "PBEsol": 3.09, "RPBE": 2.22}, {"member": "143.8°, Σ83 (735)[11-2] symmetric tilt boundary", "r²SCAN": 3.02, "PBEsol": 3.26, "RPBE": 2.31}, {"member": "180°, Σ3 (111)[1-10] symmetric tilt boundary", "note": "On average its cut runs about 3 Å to one side of the boundary's plane, so one face may keep most or all of the boundary.", "r²SCAN": 4.96, "PBEsol": 5.46, "RPBE": 3.97}], "agreement": {"all methods": {"on_each_member's_sign": {"agree": 9, "disagree": 0}, "on_each_pair's_order": {"agree": 26, "disagree": 4, "too_close_to_tell": 6}}, "PBEsol against r²SCAN": {"on_each_member's_sign": {"agree": 9, "disagree": 0}, "on_each_pair's_order": {"agree": 26, "disagree": 4, "too_close_to_tell": 6}, "mean_difference": 0.189, "mean_absolute_difference_as_percent_of_the_mean_size": 6.7, "mean_absolute_difference_in_changes_between_members_as_percent_of_their_mean_size": 26.1}, "RPBE against r²SCAN": {"on_each_member's_sign": {"agree": 9, "disagree": 0}, "on_each_pair's_order": {"agree": 29, "disagree": 0, "too_close_to_tell": 7}, "mean_difference": -0.701, "mean_absolute_difference_as_percent_of_the_mean_size": 22.6, "mean_absolute_difference_in_changes_between_members_as_percent_of_their_mean_size": 19.0}}}, {"quantity": "the excess volume, in Å³/Å²", "methods_and_checks": [{"for": ["23.1°, Σ75 (7-51)[11-2] symmetric tilt boundary", "44.4°, Σ21 (4-21)[11-2] symmetric tilt boundary", "63.0°, Σ11 (113)[1-10] symmetric tilt boundary", "101.5°, Σ5 (210)[001] symmetric tilt boundary", "122.9°, Σ35 (513)[11-2] symmetric tilt boundary", "135.6°, Σ7 (321)[-111] symmetric tilt boundary", "143.8°, Σ83 (735)[11-2] symmetric tilt boundary"], "about": "DFT at 0 K in the DFT code, on the lowest form that a search with potentials found, but for any that was set aside. r²SCAN relaxed it, and PBEsol and RPBE are single points, scaled to their own bulk volumes. The boundary has the crystal's own composition. The parted faces keep the boundary's repeat, with no larger reconstruction, and may keep part of the boundary. A larger repeat or a further search may find a weaker cut. Our energies of conducting compounds' boundaries have no lab check, as we found no usable measurement."}, {"for": ["85.1°, Σ59 (7-13)[11-2] symmetric tilt boundary", "180°, Σ3 (111)[1-10] symmetric tilt boundary"], "about": "DFT at 0 K in the DFT code, on the lowest form that a search with potentials found, but for any that was set aside. r²SCAN relaxed it, and PBEsol and RPBE are single points, scaled to their own bulk volumes. The boundary has the crystal's own composition. The parted faces keep the boundary's repeat, or a small multiple of it, with no larger reconstruction, and may keep part of the boundary. A larger repeat or a further search may find a weaker cut. Our energies of conducting compounds' boundaries have no lab check, as we found no usable measurement."}], "members": [{"member": "23.1°, Σ75 (7-51)[11-2] symmetric tilt boundary", "r²SCAN": 0.74}, {"member": "44.4°, Σ21 (4-21)[11-2] symmetric tilt boundary", "r²SCAN": 0.65}, {"member": "63.0°, Σ11 (113)[1-10] symmetric tilt boundary", "r²SCAN": 0.87}, {"member": "85.1°, Σ59 (7-13)[11-2] symmetric tilt boundary", "r²SCAN": 0.75}, {"member": "101.5°, Σ5 (210)[001] symmetric tilt boundary", "r²SCAN": 0.48}, {"member": "122.9°, Σ35 (513)[11-2] symmetric tilt boundary", "r²SCAN": 0.62}, {"member": "135.6°, Σ7 (321)[-111] symmetric tilt boundary", "r²SCAN": 0.66}, {"member": "143.8°, Σ83 (735)[11-2] symmetric tilt boundary", "r²SCAN": 0.83}, {"member": "180°, Σ3 (111)[1-10] symmetric tilt boundary", "note": "On average its cut runs about 3 Å to one side of the boundary's plane, so one face may keep most or all of the boundary.", "r²SCAN": 0.1}]}]}